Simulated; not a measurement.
{"material": "amorphous Mg₅₄Si₄₆ oxynitride with 39% N", "family": "silicate, aluminate and oxynitride glasses", "design": {"Al": 0, "Mg": 54, "Sr": 0, "La": 0, "Y": 0, "Sc": 0, "Ta": 0, "Ti": 0, "nitrogen": 39}, "nominal_atomic_percent": {"Mg": 24.3, "Si": 20.7, "O": 33.54, "N": 21.45}, "method": "One small cell of this glass, which a learned potential quenched from the melt. r²SCAN in the DFT code relaxed the atoms without spin, in a cell whose volume the potential had set, and HSE06 was run on the result. A gap lies between a cell's highest filled and lowest empty levels at Γ, so tail and defect states count. The formation energy is from the elements' crystals and O₂ and N₂ molecules, with no correction. The quench is many orders of magnitude faster than any real melt's, and the glass has no hydrogen or pores, so a deposited film may be denser or lighter. This composition may crystallise, unmix or lose nitrogen when it is really melted.", "check_against_measurements": "None of these values has been checked against measurements.", "atoms_in_the_cell": {"Mg": 20, "N": 18, "O": 27, "Si": 17}, "shows_crystalline_order": false, "formation_energy_ev_per_atom": -2.149, "r2scan_gap_ev": 2.973, "hse06_gap_ev": 3.843, "relaxation": {"converged": true, "steps": 5, "energy_change_ev": -0.086, "largest_force_left_ev_per_angstrom": 0.06}, "structure_from_the_learned_potential": {"cubic_cell_side_angstrom": 9.894, "positions_angstrom": {"Mg": [[8.506, 1.069, 2.497], [4.804, 5.993, 4.946], [2.385, 3.24, 9.435], [0.256, 3.645, 5.129], [6.472, 8.011, 2.241], [5.433, 0.672, 2.569], [9.167, 6.23, 5.841], [5.659, 1.158, 7.076], [5.158, 5.305, 0.381], [1.439, 8.943, 2.449], [1.803, 6.789, 9.785], [8.289, 2.151, 8.668], [3.162, 9.58, 9.752], [2.113, 5.663, 7.132], [3.616, 3.203, 5.01], [3.538, 9.13, 4.767], [1.478, 4.389, 2.213], [7.452, 5.196, 3.234], [8.172, 3.861, 0.929], [4.641, 7.857, 7.799]], "N": [[2.649, 7.544, 7.971], [8.517, 6.402, 7.849], [6.355, 4.25, 1.662], [1.774, 2.519, 1.518], [2.346, 0.457, 3.614], [9.303, 1.452, 7.143], [5.738, 4.245, 4.378], [6.285, 7.109, 6.071], [8.362, 4.609, 4.958], [0.16, 8.737, 7.911], [1.132, 7.103, 5.685], [1.462, 1.188, 9.091], [6.341, 4.506, 7.063], [9.672, 7.24, 0.366], [1.717, 9.886, 6.292], [4.188, 2.547, 3.134], [9.497, 1.184, 4.415], [3.272, 7.131, 3.793]], "O": [[7.587, 8.668, 9.017], [7.538, 9.612, 5.775], [6.631, 1.235, 8.8], [5.77, 6.46, 8.704], [0.382, 4.669, 6.811], [3.729, 4.963, 6.332], [6.693, 9.706, 1.302], [4.982, 9.258, 9.088], [1.177, 4.997, 9.055], [9.44, 4.992, 1.945], [1.818, 2.506, 5.252], [8.548, 4.01, 8.944], [2.821, 5.609, 1.392], [7.133, 2.214, 5.853], [2.695, 8.107, 1.188], [1.558, 4.933, 4.097], [7.997, 7.003, 2.656], [0.681, 7.166, 2.982], [9.008, 2.108, 0.702], [0.21, 0.152, 1.578], [4.925, 9.38, 6.237], [5.051, 6.915, 1.65], [3.821, 0.67, 1.386], [5.738, 8.91, 3.883], [4.09, 4.139, 8.89], [6.808, 1.981, 3.002], [4.436, 2.572, 6.763]], "Si": [[8.965, 7.825, 8.848], [9.59, 4.987, 8.259], [0.65, 1.456, 0.717], [6.461, 9.707, 9.573], [0.673, 0.51, 7.697], [6.232, 8.696, 5.455], [9.381, 6.644, 1.882], [4.695, 4.05, 7.376], [1.293, 1.01, 4.88], [1.699, 6.546, 4.209], [2.972, 1.617, 2.419], [6.974, 3.881, 5.537], [8.435, 1.129, 5.742], [6.766, 6.14, 7.469], [5.74, 3.275, 2.916], [1.501, 8.238, 6.919], [3.508, 6.95, 2.068]]}}, "structure_relaxed_by_dft": {"cubic_cell_side_angstrom": 9.894, "positions_angstrom": {"Mg": [[8.52, 1.104, 2.515], [4.805, 5.97, 4.961], [2.405, 3.229, 9.443], [0.266, 3.621, 5.169], [6.458, 8.02, 2.215], [5.435, 0.703, 2.53], [9.184, 6.183, 5.844], [5.685, 1.172, 7.046], [5.189, 5.303, 0.379], [1.412, 8.942, 2.439], [1.785, 6.784, 9.798], [8.283, 2.154, 8.681], [3.147, 9.543, 9.723], [2.128, 5.676, 7.13], [3.664, 3.182, 5.008], [3.571, 9.123, 4.718], [1.453, 4.383, 2.22], [7.459, 5.195, 3.255], [8.163, 3.886, 0.927], [4.653, 7.849, 7.782]], "N": [[2.652, 7.558, 7.974], [8.53, 6.398, 7.851], [6.364, 4.277, 1.678], [1.767, 2.512, 1.526], [2.338, 0.442, 3.603], [9.299, 1.471, 7.151], [5.74, 4.232, 4.381], [6.253, 7.115, 6.085], [8.374, 4.579, 4.945], [0.165, 8.75, 7.932], [1.13, 7.104, 5.699], [1.46, 1.191, 9.098], [6.357, 4.493, 7.064], [9.664, 7.262, 0.383], [1.712, 0.002, 6.307], [4.2, 2.512, 3.123], [9.514, 1.195, 4.421], [3.264, 7.119, 3.796]], "O": [[7.571, 8.673, 8.992], [7.549, 9.603, 5.787], [6.624, 1.237, 8.79], [5.781, 6.45, 8.697], [0.4, 4.675, 6.829], [3.744, 4.96, 6.347], [6.678, 9.711, 1.276], [4.973, 9.244, 9.078], [1.165, 5.004, 9.081], [9.434, 5.007, 1.96], [1.845, 2.501, 5.258], [8.539, 4.02, 8.938], [2.811, 5.596, 1.402], [7.127, 2.195, 5.835], [2.671, 8.095, 1.195], [1.534, 4.943, 4.096], [7.98, 7.015, 2.674], [0.667, 7.176, 2.982], [9.011, 2.129, 0.705], [0.194, 0.158, 1.57], [4.931, 9.404, 6.213], [5.033, 6.923, 1.645], [3.8, 0.655, 1.361], [5.74, 8.899, 3.879], [4.099, 4.149, 8.896], [6.817, 1.988, 2.992], [4.441, 2.57, 6.779]], "Si": [[8.957, 7.836, 8.853], [9.598, 4.977, 8.264], [0.641, 1.46, 0.717], [6.447, 9.709, 9.551], [0.666, 0.524, 7.699], [6.239, 8.7, 5.458], [9.359, 6.652, 1.893], [4.705, 4.049, 7.384], [1.315, 1.012, 4.883], [1.68, 6.552, 4.216], [2.972, 1.605, 2.406], [6.978, 3.87, 5.532], [8.444, 1.13, 5.743], [6.782, 6.13, 7.464], [5.741, 3.28, 2.907], [1.488, 8.252, 6.925], [3.49, 6.941, 2.066]]}}, "run_times": ["a learned potential's quench at 7 K/ps in LAMMPS, 4 melts to a run, 4 runs (400 to 402 atoms): 5,116 to 6,019 s each on 4 vCPUs (AMD EPYC).", "a learned potential's quench of 6 small cells in LAMMPS (82 atoms): 375 s on 4 vCPUs (AMD EPYC).", "r²SCAN relaxation, 6 runs (78 to 82 atoms): 18 to 30 s each on 16 vCPUs (AMD EPYC).", "r²SCAN single point, 6 runs (78 to 82 atoms): 5 to 9 s each on 16 vCPUs (AMD EPYC).", "HSE06 single point, 6 runs (78 to 82 atoms): 20 to 23 s each on 16 vCPUs (AMD EPYC)."]}